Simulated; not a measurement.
{"film": "amorphous In–Zn oxide (In:Zn = 2:1)", "defect": "one added F", "series": "Added F atoms in amorphous In–Zn oxide (In:Zn = 2:1), from site to site", "method": "Plane-wave PAW DFT in our DFT code, at the one k-point (¼, ¼, ¼) and at the film's own fixed lattice. r²SCAN found the structures, with the middle of a smooth cutoff at 330 eV in the searches and then at 540 eV. HSE06, DD-PBE0 and HISS are single points at those structures, at 510 eV. DD-PBE0 has 1/ε∞ = 0.246 of exact exchange, by the film's calculated ε∞, and HISS is a double range-separated hybrid. An even number of electrons was relaxed without spin, and then tested for a lower magnetic state in r²SCAN, but not in the hybrids. \"HSE06, relaxed\" is no single point, but has each structure converged again in HSE06. At each charge DFT relaxed starting structures about the site. Where a first round of those gave a form of the wanted sort, with an even number of electrons, a learned potential proposed more. The lowest form of that sort was taken, which needn't be the lowest in the cell. Where hops were searched, it then settled, step by step, into any lower minimum that it reaches with its charge kept, either over less than 0.2 eV or, if that minimum is no hop away, by a way no higher than its lowest hop. The film wasn't annealed about it. Only the ion F⁻ was searched, between the film's atoms or in the place of an O that it pushes out. The first starts lay within about 3.5 Å of the chosen O, and were followed wherever they relaxed to. A hop moves the defect by over 1.5 Å, or changes which anions are bonded to each other. It keeps its charge all the way, and in r²SCAN has a barrier back of at least 0.15 eV. Ways on which the charge leaves for a band weren't aimed at, and don't count. A move of under 2.5 Å counts only if the ion both loses a metal and gains one. Changing places with an O was hardly searched. A hop may only cross the void that it's in, and leaving that can take several times as much, so the lowest doesn't show how mobile it is. A hop's barrier is r²SCAN's highest saddle over the start, with no zero-point energy or correction for images. Where it has several, those within 0.1 eV of that one were tested too, and some lower ones, as where its prefactor is large. Its rate adds the waiting time over any of them that lengthens the wait by a quarter or more in some method. An untested one may still be the slowest. A rate is along that one way, and counts no time in any minimum but the start. A hop's end may fall further. A single hop may be undone, so these aren't the activation energies of diffusion. Climbing-image nudged elastic bands (NEBs) ran towards the likeliest neighbouring minima. A saddle was sought at each hump, and any that converged was relaxed down both sides, until saddles, or NEBs with no hump, joined the two ends, or a few rounds had run. The lowest hops found are given, with each sort of end in turn. Rates are from harmonic transition-state theory with quantum modes and no thermal expansion, times Skodje and Truhlar's tunnelling factor for a parabolic barrier. A prefactor is one saddle's rate divided by exp(−barrier/kT), so it includes the zero-point energy, which the barrier leaves out. Every method's rate has r²SCAN's prefactor, in which any other mode within 15 cm⁻¹ of zero counts as 15. The modes are the whole cell's, at the lower cutoff. Structures and charges are r²SCAN's. A way that was still unjoined after a few rounds of NEBs was dropped, unless those put it under every joined hop, in which case more were run. In, Ga and Zn count as bonded to O, F or N within 2.65, 2.35 and 2.5 Å, and to Cl within 0.35 more. Two anions are bonded within 2.1 Å, or 2.3 with Cl. A metal's count of O leaves out an added O₂. Its bond to O is broken or made if it passes that length by 0.15 Å on both sides.", "film's_making": "The film is modelled by 8 cubic, periodic and stoichiometric cells of 168 atoms, with no surface and no hydrogen of their own. A learned potential cooled each from a melt, at 30 K/ps from 1,900 to 700 K, at no pressure. Most compositions were cooled more slowly, but those like this one then tend to crystallise. r²SCAN relaxed the cells to zero pressure, though a cube keeps a shear stress of about 1 GPa, and aged them: it put a vacancy (neutral, and +2) or a proton at each O, or a hydride beside each metal atom, relaxed, undid that and relaxed again, and kept any form that was over 0.04 eV lower with no O–O or metal–metal bond. A wider search can still find lower ones. A sputtered or ALD film isn't made so, and its structure may differ.", "known_errors": "At 14 sites of seven such defects in two compositions, r²SCAN's search was repeated with about twice the starts and paths. Two, of F and Cl in an O's place, found lower starts and hadn't ended. Of the others' 14 lowest barriers, eight stayed within 0.05 eV, and six fell, by 3 to 23%, so a lower hop is often missed. Converged again in cells four times as large, in r²SCAN at the lower cutoff, 13 barriers moved by 0.06 eV (root mean square; 4% of their mean), and one of them by about 20%. Another, which moves 26 atoms, didn't converge there. At the same structures, 94 r²SCAN barriers, none of them O₂'s, differed in VASP by 0.05 eV (root mean square; 4% of their mean), and the oxide ion's by 9%. Against the RPA at the same structures, 131 barriers of F, Cl, N₂ and the oxide ion differed by 8% in r²SCAN, 4% in HSE06, 5% in DD-PBE0 and 14% in HISS (root mean squares, over their mean of 1.3 eV). These defects' prefactors weren't tested, and nor was the harmonic approximation.", "lab_check": "We know of no measured barrier or rate that is surely this defect's, so these values are unchecked.", "cell": {"atoms": "In48 Zn24 O96", "side_Å": 12.98, "film's_density_g/cm³": 6.48}, "site": "cell 5, site 141, an O that was chosen at random, apart from its cell's others", "charges": [{"charge": "−1", "start": {"it_is": "a fluoride ion", "its_anions": [{"atom": "F", "its_metals_(and_how_many_O_each_has)": "Zn at 1.95 Å (3 O), In at 2.30 Å (5 O), Zn at 2.47 Å (4 O)", "Bader_charge_e": -0.8}]}, "search": "42 relaxations at neighbouring places, 29 NEBs and 21 saddles, some of which may be the same", "hops": [{"hop": "F moves to another place", "its_move_Å": 3.71, "its_metals": {"kept": "none", "lost": "InZn2", "gained": "In2Zn"}, "saddles_on_the_way": 2, "film's_change": {"furthest_move": "F by 3.71 Å", "move_over_0.5_Å": "1 F, 2 O and 1 In", "bonds_broken": "1 In–O and 1 Zn–O", "bonds_made": "2 In–O and 1 Zn–O"}, "saddle": {"its_unstable_mode_moves_most": "F", "its_anions": [{"atom": "F", "its_metals_(and_how_many_O_each_has)": "Zn at 2.08 Å (4 O), In at 2.33 Å (6 O), In at 2.56 Å (5 O)", "Bader_charge_e": -0.81}], "atoms_within_3.5_Å_of_the_moving_F_xyz": "F 0.00 0.00 0.00; Zn 1.14 1.52 0.83; In 1.48 -1.69 -0.63; O 2.45 0.35 -0.25; O -0.74 2.40 0.37; O -0.67 -2.30 -0.88; In -1.85 -0.62 -1.66; O -2.62 -0.59 0.38; In -2.44 1.42 1.12; Zn -1.92 -1.48 1.92; O 1.80 -2.08 1.48; Zn 2.23 1.46 -1.84; O -2.31 1.41 -1.77; In -0.95 2.92 -1.67", "imaginary_wavenumber_cm⁻¹": 119}, "end": {"it_is": "a fluoride ion", "its_anions": [{"atom": "F", "its_metals_(and_how_many_O_each_has)": "Zn at 2.10 Å (3 O), In at 2.20 Å (5 O), In at 2.36 Å (5 O)", "Bader_charge_e": -0.82}]}, "end_over_the_start_eV": {"r²SCAN": -0.11, "HSE06": 0.13, "DD-PBE0": 0.11, "HISS": 0.31, "HSE06, relaxed": 0.1}, "barrier_eV": {"r²SCAN": 0.9, "HSE06": 1.12, "DD-PBE0": 1.1, "HISS": 1.34, "HSE06, relaxed": 1.12}, "barrier's_range_across_methods": {"eV": 0.44, "percent_of_their_mean": 39}, "zero-point_change_eV": -0.05, "rates": {"100 °C": {"prefactor_THz": 13.0, "log10_of_the_rate_per_second": {"r²SCAN": 0.9, "HSE06": -2.0, "DD-PBE0": -1.8, "HISS": -5.0, "HSE06, relaxed": -2.0}, "range_in_decades": 5.9}, "250 °C": {"prefactor_THz": 11.0, "log10_of_the_rate_per_second": {"r²SCAN": 4.3, "HSE06": 2.3, "DD-PBE0": 2.4, "HISS": 0.1, "HSE06, relaxed": 2.3}, "range_in_decades": 4.2}, "400 °C": {"prefactor_THz": 9.7, "log10_of_the_rate_per_second": {"r²SCAN": 6.2, "HSE06": 4.6, "DD-PBE0": 4.7, "HISS": 2.9, "HSE06, relaxed": 4.6}, "range_in_decades": 3.3}}}, {"hop": "F moves to another place", "its_move_Å": 3.12, "its_metals": {"kept": "Zn", "lost": "InZn", "gained": "InZn"}, "saddles_on_the_way": 3, "film's_change": {"furthest_move": "F by 3.12 Å", "move_over_0.5_Å": "1 F, 5 O and 1 In", "bonds_broken": "2 In–O and 2 Zn–O", "bonds_made": "5 In–O and 1 Zn–O"}, "saddle": {"its_unstable_mode_moves_most": "F", "its_anions": [{"atom": "F", "its_metals_(and_how_many_O_each_has)": "Zn at 1.89 Å (3 O), In at 2.27 Å (6 O), In at 2.48 Å (5 O)", "Bader_charge_e": -0.8}], "atoms_within_3.5_Å_of_the_moving_F_xyz": "F 0.00 0.00 0.00; Zn -0.41 1.76 0.57; In -0.30 -1.78 -1.38; In 1.26 -0.74 2.00; O 0.33 -2.30 0.91; O 1.09 1.36 1.92; O -1.18 -0.02 -2.38; Zn 0.28 1.23 -2.63; O 1.79 -1.54 -1.78; O 1.66 2.28 -1.21; O -2.15 2.27 -0.25; O 2.93 -1.20 0.73; In 3.12 -0.09 -1.18", "imaginary_wavenumber_cm⁻¹": 71}, "end": {"it_is": "a fluoride ion", "its_anions": [{"atom": "F", "its_metals_(and_how_many_O_each_has)": "Zn at 2.06 Å (3 O), Zn at 2.23 Å (3 O), In at 2.28 Å (5 O)", "Bader_charge_e": -0.81}]}, "end_over_the_start_eV": {"r²SCAN": 0.61, "HSE06": 0.74, "DD-PBE0": 0.74, "HISS": 0.85, "HSE06, relaxed": 0.74}, "barrier_eV": {"r²SCAN": 0.96, "HSE06": 1.12, "DD-PBE0": 1.11, "HISS": 1.29, "HSE06, relaxed": 1.11}, "barrier's_range_across_methods": {"eV": 0.33, "percent_of_their_mean": 30}, "zero-point_change_eV": -0.04, "rates": {"100 °C": {"prefactor_THz": 27.0, "log10_of_the_rate_per_second": {"r²SCAN": 0.5, "HSE06": -1.7, "DD-PBE0": -1.6, "HISS": -4.0, "HSE06, relaxed": -1.6}, "range_in_decades": 4.5}, "250 °C": {"prefactor_THz": 24.0, "log10_of_the_rate_per_second": {"r²SCAN": 4.1, "HSE06": 2.6, "DD-PBE0": 2.7, "HISS": 0.9, "HSE06, relaxed": 2.7}, "range_in_decades": 3.2}, "400 °C": {"prefactor_THz": 22.0, "log10_of_the_rate_per_second": {"r²SCAN": 6.2, "HSE06": 5.0, "DD-PBE0": 5.0, "HISS": 3.7, "HSE06, relaxed": 5.0}, "range_in_decades": 2.5}}}], "barriers_of_the_other_hops_that_were_found,_in_r²SCAN_at_the_lower_cutoff_eV": [1.04, 1.88, 2.34, 2.9], "notes": ["While its hops were searched, it settled 0.12 eV under the first search's lowest form, in r²SCAN, and they start from there.", "r²SCAN's search also met a minimum 0.11 eV under the start, with the defect 3.7 Å away and 5 of the atoms moved by over 0.5 Å."]}], "note_on_the_runs": "A run of rough relaxations has up to four, with the time of all and the steps of the longest.", "run_times": ["rough r²SCAN relaxations of a search, in our DFT code, 12 runs (169 atoms): 121 to 1,376 s each on 4 vCPUs (AMD EPYC, AMD EPYC 9755, Intel Xeon).", "rough r²SCAN bands, with their saddles and descents, in our DFT code, 29 runs (169 atoms): 140 to 4,602 s each on 4 vCPUs (AMD EPYC, AMD EPYC 9755, Intel Xeon).", "r²SCAN saddle search and single point, in our DFT code, 2 runs (169 atoms): 286 to 292 s each on 8 vCPUs (AMD EPYC).", "single points in HSE06, DD-PBE0, HISS, with the search for lower states, in our DFT code, 4 runs (169 atoms): 39 s each on one H100.", "HSE06 saddle search and single point, in our DFT code, 2 runs (169 atoms): 30 to 31 s each on one H100.", "r²SCAN relaxation and single point, in our DFT code, 2 runs (169 atoms): 229 to 236 s each on 8 vCPUs (AMD EPYC, AMD EPYC 9755).", "HSE06 relaxation and single point, in our DFT code, 2 runs (169 atoms): 22 to 23 s each on one H100.", "the whole cell's rough r²SCAN force constants, by finite differences, in our DFT code, 3 runs (169 atoms): 190 to 196 s each on one H100."]}